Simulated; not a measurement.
{"material": "ScRu3C", "structure_type": "space group Pm-3m", "space_group": "Pm-3m (221)", "method": "Plane-wave PAW DFT, on a perfect, fully ordered crystal. r²SCAN, PBEsol and RPBE each relaxed it at 0 K within its space group, and searched its primitive cell for a lower electronic or magnetic state. Each keeps its own lattice. The main method is r²SCAN, whose lattice and moments any further method takes, with no such search. Spin–orbit coupling is left out unless it's named. The values are thermal means at 295 K over the interpolated bands' Fermi surface, of both spins. ρλ is the resistivity times the mean free path if every state has the same path, and at equal specularity and reflection a lower one usually means that walls and grain boundaries cost less. Its mean is that of the mean conductivity. The ballistic conductance is per area of the named plane. Sheets are counted in the double-zone scheme where the space group sticks bands together. These values have no lab check of their own.", "conventional_cell_by_method": {"r²SCAN": {"a_A": 4.056}, "PBEsol": {"a_A": 4.0324}, "RPBE": {"a_A": 4.0983}}, "primitive_cell_in_r²SCAN": {"vectors_A": [[4.056, 0.0, 0.0], [0.0, 4.056, 0.0], [0.0, 0.0, 4.056]], "fractional_sites": [["Sc", 0.0, 0.0, 0.0], ["Ru", 0.0, 0.5, 0.5], ["Ru", 0.5, 0.0, 0.5], ["Ru", 0.5, 0.5, 0.0], ["C", 0.5, 0.5, 0.5]]}, "by_method": {"r²SCAN": {"rho_lambda_1e-16_ohm_m2": 13.0, "ballistic_conductance_1e15_S_m2": {"(001)": 0.614, "(110)": 0.556, "(111)": 0.56, "mean over all planes": 0.575}, "area_of_both_spins_per_A2": 23.4, "mean_speed_1e5_m_s": 5.06, "states_per_eV_and_atom": 0.446}, "PBEsol": {"rho_lambda_1e-16_ohm_m2": 12.2, "ballistic_conductance_1e15_S_m2": {"(001)": 0.657, "(110)": 0.594, "(111)": 0.604, "mean over all planes": 0.616}, "area_of_both_spins_per_A2": 25.1, "mean_speed_1e5_m_s": 4.49, "states_per_eV_and_atom": 0.607}, "RPBE": {"rho_lambda_1e-16_ohm_m2": 12.6, "ballistic_conductance_1e15_S_m2": {"(001)": 0.636, "(110)": 0.576, "(111)": 0.583, "mean over all planes": 0.596}, "area_of_both_spins_per_A2": 24.3, "mean_speed_1e5_m_s": 4.29, "states_per_eV_and_atom": 0.647}, "r²SCAN with spin–orbit coupling": {"rho_lambda_1e-16_ohm_m2": 13.1, "ballistic_conductance_1e15_S_m2": {"(001)": 0.611, "(110)": 0.554, "(111)": 0.557, "mean over all planes": 0.572}, "area_of_both_spins_per_A2": 23.3, "mean_speed_1e5_m_s": 4.95, "states_per_eV_and_atom": 0.455}, "LAK": {"rho_lambda_1e-16_ohm_m2": 14.2, "ballistic_conductance_1e15_S_m2": {"(001)": 0.566, "(110)": 0.512, "(111)": 0.515, "mean over all planes": 0.53}, "area_of_both_spins_per_A2": 21.6, "mean_speed_1e5_m_s": 5.34, "states_per_eV_and_atom": 0.369}, "TASK": {"rho_lambda_1e-16_ohm_m2": 12.4, "ballistic_conductance_1e15_S_m2": {"(001)": 0.648, "(110)": 0.585, "(111)": 0.592, "mean over all planes": 0.606}, "area_of_both_spins_per_A2": 24.7, "mean_speed_1e5_m_s": 5.04, "states_per_eV_and_atom": 0.495}, "HSE06": {"rho_lambda_1e-16_ohm_m2": 15.3, "ballistic_conductance_1e15_S_m2": {"(001)": 0.525, "(110)": 0.474, "(111)": 0.478, "mean over all planes": 0.491}, "area_of_both_spins_per_A2": 20.0, "mean_speed_1e5_m_s": 6.59, "states_per_eV_and_atom": 0.266}}, "mean_rho_lambda": {"range_across_methods_as_percent_of_their_mean": 23.0, "over_copper's_in_the_same_functional": {"r²SCAN": 1.99, "PBEsol": 1.87, "RPBE": 1.82, "r²SCAN with spin–orbit coupling": 1.99, "LAK": 2.15, "TASK": 1.88, "HSE06": 2.32}}, "sheets_in_r²SCAN_at_0_K_with_at_least_1_percent_of_the_area": [{"copies": 1, "form": "open", "percent_of_the_area": 51.0, "mean_speed_1e5_m_s": 5.2}, {"copies": 1, "form": "closed, around holes", "percent_of_the_area": 23.0, "mean_speed_1e5_m_s": 4.06}, {"copies": 1, "form": "closed, around holes", "percent_of_the_area": 6.2, "mean_speed_1e5_m_s": 7.72}, {"copies": 1, "form": "closed, around holes", "percent_of_the_area": 5.2, "mean_speed_1e5_m_s": 9.08}, {"copies": 3, "form": "closed, around electrons", "percent_of_the_area": 10.0, "mean_speed_1e5_m_s": 4.55}, {"copies": 6, "form": "closed, around holes", "percent_of_the_area": 4.6, "mean_speed_1e5_m_s": 2.05}], "percent_of_the_projected_states_within_0.1_eV_of_the_Fermi_level_in_r²SCAN": {"Sc s": 6, "Sc p": 1, "Sc d": 12, "Ru s": 3, "Ru p": 4, "Ru d": 73, "C p": 2}, "run_times": ["r²SCAN relaxation of the crystal, with a search for lower electronic states, in the DFT code (5 atoms): 19 s on 32 vCPUs (AMD EPYC).", "PBEsol relaxation of the crystal, with a search for lower electronic states, in the DFT code (5 atoms): 22 s on 32 vCPUs (Intel Xeon).", "RPBE relaxation of the crystal, with a search for lower electronic states, in the DFT code (5 atoms): 17 s on 32 vCPUs (AMD EPYC).", "r²SCAN Fermi surface, in the DFT code (5 atoms): 10 s on 16 vCPUs (Intel Xeon 6975P-C).", "PBEsol Fermi surface, in the DFT code (5 atoms): 8 s on 16 vCPUs (Intel Xeon 6975P-C).", "RPBE Fermi surface, in the DFT code (5 atoms): 6 s on 16 vCPUs (Intel Xeon 6975P-C).", "r²SCAN with spin–orbit coupling Fermi surface, in the DFT code (5 atoms): 27 s on 16 vCPUs (Intel Xeon).", "LAK Fermi surface, in the DFT code (5 atoms): 11 s on 16 vCPUs (Intel Xeon 6975P-C).", "TASK Fermi surface, in the DFT code (5 atoms): 10 s on 16 vCPUs (Intel Xeon 6975P-C).", "HSE06 Fermi surface, in the DFT code (5 atoms): 20 s on 16 vCPUs (Intel Xeon 6975P-C)."]}